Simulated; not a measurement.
{"step": "NH* + O* → OH* + N*", "face": "Mo(110)", "method": "r²SCAN+rVV10 single points in two plane-wave PAW programs, our DFT code and VASP 6.6.1 (at 600 eV, mostly on its GW or hard potentials, with real-space projectors and from a rough start in RPBE), on a saddle and the minima on its two sides, as rev-vdW-DF2 made them from a learned potential's path. They share the slab of 64 atoms, the k-mesh and the smearing. Both values are without spin, so that they can be compared. rev-vdW-DF2 found no moment at the saddle, though r²SCAN may have a lower, magnetic state. The minima needn't be the lowest states of the reactants and products, and a star marks what is adsorbed. This tests the programs, and says nothing of the functional's own error.", "bonded": {"before": "N to 3 Mo; O to 3 Mo", "top": "N to 3 Mo; H to 1 Mo; O to 3 Mo", "after": "N to 3 Mo; O to 3 Mo"}, "top_above_the_minimum_before_it_eV": {"our DFT code": 1.599, "VASP": 1.593, "difference": "0.006 eV, 0.4% of their mean size"}, "top_above_the_minimum_after_it_eV": {"our DFT code": 0.654, "VASP": 0.647, "difference": "0.007 eV, 1.1% of their mean size"}, "run_times": ["r²SCAN+rVV10 single point on a slab in our DFT code, with a search for lower electronic states, 3 runs (67 atoms): 123 to 182 s each on 16 vCPUs (AMD EPYC)."]}